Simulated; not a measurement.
{"formula": "Y2Ni4Ge3P", "space_group": "P4mm", "property": "Bader charges", "method": {"name": "r²SCAN, with Bader's analysis of the density", "program": "our DFT code", "known_error": "In our tests on over 100 crystals, our DFT code's and VASP's mean charges of an element differed by 0.01 e in the median, and by about 0.3 e at most, in perchlorates, where our DFT code's match a calculation with all the electrons."}, "notes": ["Sites are numbered by element in the order of the structure's list, and are given only where an element's atoms differ by 0.05 e or more.", "A Bader charge is not an oxidation state: in a salt it's usually smaller, and in an alloy it also counts how the atoms share the space.", "Our own script averages the atoms' charges, and gives any maximum of the density on a bond between two like atoms of a non-metal or metalloid to those atoms.", "Electrons between the atoms, as in an electride, count as an atom's unless the density has a maximum there."], "structure": {"cell": {"a": 3.989, "c": 9.671}, "sites": [["Y", "1a", 0, 0, 0], ["Y", "1b", 0.5, 0.5, 0.4921], ["Ni", "2c", 0.5, 0, 0.2349], ["Ni", "2c", 0.5, 0, 0.7497], ["Ge", "1a", 0, 0, 0.3653], ["Ge", "1a", 0, 0, 0.624], ["Ge", "1b", 0.5, 0.5, 0.8729], ["P", "1b", 0.5, 0.5, 0.1274]], "relaxed_in": "r²SCAN", "starting_structure": "a guess, made by putting other elements into another crystal's structure, and relaxing or resizing it with learned potentials"}, "values": {"mean_charges_e": {"Y": 1.73, "Ni": -0.28, "Ge": -0.48, "P": -0.91}, "charges_of_unlike_sites_e": {"Ni1": -0.2, "Ni2": -0.35, "Ge1": -0.57, "Ge2": -0.52, "Ge3": -0.36}, "mean_basin_volumes_Å3": {"Y": 14.8, "Ni": 13.3, "Ge": 17.8, "P": 17.7}}, "ground_state": {"method": "r²SCAN", "program": "our DFT code", "energy_above_hull_meV_per_atom": 4, "magnetic_order": "none"}, "run_times": {"this_property": ["Our DFT code, r²SCAN single point with Bader charges (10 atoms, 588 k-points): 48 s on 4 vCPUs (AMD EPYC)."]}}